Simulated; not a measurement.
{"formula": "Sr3P2S8", "space_group": "P-3m1", "property": "effective masses", "method": {"name": "r²SCAN without spin–orbit coupling or phonons, as the bare bands' conductivity masses, averaged over each edge's carriers at 300 K", "program": "The DFT code and BoltzTraP2 26.3.1", "known_error": "In our tests against HSE06 with spin–orbit coupling, r²SCAN's mean masses were 8% off for the electrons of 12 semiconductors and 13% off for the holes of nine, which were mostly too light."}, "notes": ["A carrier's mass is the harmonic mean over directions.", "The distance to the next band is the least at one k-point, among the states within 0.1 eV of the edge.", "Values are capped at 50 mₑ. A heavier mass is only rough, and the interpolation's noise can make it far too light.", "The remaining notes are on the crystal's structure and ground state.", "The gap in r²SCAN is typically 20 to 30% too narrow, by our tests."], "caution": "The crystal's structure or ground state is in some doubt; see the notes after the results.", "values": {"electron_mass_mₑ": 0.51, "electron_masses_by_direction_mₑ": {"in the ab plane": 0.41, "along c": 1.1}, "electron_density_of_states_mass_mₑ": 0.54, "effective_density_of_conduction_states_at_300_K_per_cm3": 9.9e+18, "conduction_bottom_at": "A", "distance_to_the_next_conduction_band_eV": 0.59, "hole_mass_mₑ": 0.76, "hole_masses_by_direction_mₑ": {"in the ab plane": 0.51, "along c": "over 50"}, "hole_density_of_states_mass_mₑ": 1.6, "effective_density_of_valence_states_at_300_K_per_cm3": 5e+19, "valence_top_at": "Γ", "distance_to_the_next_valence_band_eV": 0.28}, "structure": {"cell": {"a": 6.561, "c": 8.338}, "sites": [["Sr", "1a", 0, 0, 0], ["Sr", "2d", "1/3", "2/3", 0.3768], ["P", "2d", "1/3", "2/3", 0.789], ["S", "2d", "1/3", "2/3", 0.029], ["S", "6i", 0.1681, 0.8319, 0.6932]], "relaxed_in": "r²SCAN", "starting_structure": "a guess, made by putting other elements into another crystal's structure, and relaxing or resizing it with learned potentials"}, "ground_state": {"method": "r²SCAN", "program": "dft", "energy_above_hull_meV_per_atom": 61, "magnetic_order": "none"}, "notes_on_the_results": {"notes": ["Holes, whose edge lies at Γ: 0.51 mₑ in the ab plane and 58 along c, with a harmonic mean of 0.76. Their density-of-states mass, with all bands and valleys, is 1.59 mₑ. At the edge's own wavevector, the next band lies 0.32 eV lower. Among the states within 0.1 eV of the edge, that vertical distance falls to about 0.28 eV.", "The remaining notes are on the crystal's structure and ground state.", "The crystal lies 61 meV per atom above another structure of this formula, one built by analogy with a form of Eu₃As₂S₈, in space group R-3c."]}, "run_times": {"this_property": ["r²SCAN single point with band energies (13 atoms, 36 k-points, bands at 31 k-points): 13 s on 4 vCPUs (AMD EPYC).", "r²SCAN single point with band energies, 4 runs (13 atoms, 36 k-points): from 9 s (bands at 115 k-points) to 15 s (bands at 320 k-points) on 16 vCPUs (AMD EPYC), summing to 52 s.", "BoltzTraP2, band interpolation and Boltzmann transport (13 atoms, 5 bands, 269 irreducible k-points): 3 s on 4 vCPUs (AMD EPYC).", "Together these used 15 vCPU-minutes."]}}